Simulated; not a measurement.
{"formula": "Ca3PN", "space_group": "Pnma", "property": "infrared spectrum", "method": {"name": "r²SCAN, from the harmonic vibrations at Γ and the Born charges", "program": "dft", "known_error": "In our tests of r²SCAN on 200 measured infrared and Raman lines of 41 crystals, half of the frequencies were within 1.6% and nine in ten within 7%, soft ones worst, but no intensity was compared with a measurement."}, "notes": ["By symmetry, the optical modes are 7Ag + 5B1g + 7B2g + 5B3g, seen in Raman spectra alone; 9B1u + 7B2u + 9B3u, seen in infrared spectra alone; and 8Au, seen in neither.", "Only a few kinds of bond are examined in naming a mode's motion, so it may also stretch others.", "The lines are at their harmonic, transverse frequencies. Stability away from Γ wasn't calculated. Intensities are areas, averaged over directions and for a mole of the formula as it's written. A relative one has the largest as 100, and is null where symmetry forbids the line. Brackets give the direction of the field that is absorbed. Only the main shares of the kinetic energy are given.", "The remaining notes are on the crystal's structure and ground state.", "The gap in r²SCAN is typically 20 to 30% too narrow, by our tests."], "caution": "Some of these results are doubtful; see the notes after them.", "values": {"infrared_active_lines": 25, "strongest_line_cm-1": 346, "its_intensity_km_per_mol": 1000, "total_intensity_km_per_mol": 4960, "highest_polar_longitudinal_frequency_cm-1": 505, "lines": [{"frequency_cm-1": 74, "symmetry": "Ag", "relative_intensity": null, "raman_active": true, "kinetic_energy": "Ca 97%"}, {"frequency_cm-1": 84, "symmetry": "B2g", "relative_intensity": null, "raman_active": true, "kinetic_energy": "Ca 99%"}, {"frequency_cm-1": 91, "symmetry": "Au", "relative_intensity": null, "raman_active": false, "kinetic_energy": "Ca 86%"}, {"frequency_cm-1": 91, "symmetry": "B1g", "relative_intensity": null, "raman_active": true, "kinetic_energy": "Ca 96%"}, {"frequency_cm-1": 96, "symmetry": "Ag", "relative_intensity": null, "raman_active": true, "kinetic_energy": "Ca 79%, P 21%"}, {"frequency_cm-1": 99, "symmetry": "B2u (∥ b)", "relative_intensity": 7, "raman_active": false, "kinetic_energy": "Ca 89%"}, {"frequency_cm-1": 120, "symmetry": "B1u (∥ c)", "relative_intensity": 9, "raman_active": false, "kinetic_energy": "Ca 64%, P 34%"}, {"frequency_cm-1": 121, "symmetry": "Au", "relative_intensity": null, "raman_active": false, "kinetic_energy": "Ca 73%, P 27%"}, {"frequency_cm-1": 122, "symmetry": "B3u (∥ a)", "relative_intensity": 6, "raman_active": false, "kinetic_energy": "Ca 73%, P 25%"}, {"frequency_cm-1": 140, "symmetry": "B1u (∥ c)", "relative_intensity": 6, "raman_active": false, "kinetic_energy": "Ca 91%"}, {"frequency_cm-1": 142, "symmetry": "B2g", "relative_intensity": null, "raman_active": true, "kinetic_energy": "P 55%, Ca 45%"}, {"frequency_cm-1": 142, "symmetry": "B1g", "relative_intensity": null, "raman_active": true, "kinetic_energy": "Ca 85%, P 15%"}, {"frequency_cm-1": 143, "symmetry": "Ag", "relative_intensity": null, "raman_active": true, "kinetic_energy": "Ca 82%, P 18%"}, {"frequency_cm-1": 144, "symmetry": "B3g", "relative_intensity": null, "raman_active": true, "kinetic_energy": "Ca 89%"}, {"frequency_cm-1": 147, "symmetry": "B3u (∥ a)", "relative_intensity": 21, "raman_active": false, "kinetic_energy": "Ca 73%, P 25%"}, {"frequency_cm-1": 163, "symmetry": "B1u (∥ c)", "relative_intensity": 3, "raman_active": false, "kinetic_energy": "Ca 75%, P 25%"}, {"frequency_cm-1": 177, "symmetry": "B3u (∥ a)", "relative_intensity": 7, "raman_active": false, "kinetic_energy": "Ca 60%, P 36%"}, {"frequency_cm-1": 179, "symmetry": "B2g", "relative_intensity": null, "raman_active": true, "kinetic_energy": "Ca 64%, P 36%"}, {"frequency_cm-1": 182, "symmetry": "B2u (∥ b)", "relative_intensity": 53, "raman_active": false, "kinetic_energy": "P 65%, Ca 32%"}, {"frequency_cm-1": 183, "symmetry": "Ag", "relative_intensity": null, "raman_active": true, "kinetic_energy": "P 61%, Ca 39%"}, {"frequency_cm-1": 191, "symmetry": "B3u (∥ a)", "relative_intensity": 20, "raman_active": false, "kinetic_energy": "Ca 69%, P 28%"}, {"frequency_cm-1": 191, "symmetry": "B1u (∥ c)", "relative_intensity": 28, "raman_active": false, "kinetic_energy": "Ca 64%, P 35%"}, {"frequency_cm-1": 194, "symmetry": "Au", "relative_intensity": null, "raman_active": false, "kinetic_energy": "P 57%, Ca 40%"}, {"frequency_cm-1": 203, "symmetry": "B1g", "relative_intensity": null, "raman_active": true, "kinetic_energy": "Ca 99%"}, {"frequency_cm-1": 205, "symmetry": "Ag", "relative_intensity": null, "raman_active": true, "kinetic_energy": "Ca 97%"}, {"frequency_cm-1": 205, "symmetry": "B3g", "relative_intensity": null, "raman_active": true, "kinetic_energy": "P 84%, Ca 16%"}, {"frequency_cm-1": 207, "symmetry": "B3g", "relative_intensity": null, "raman_active": true, "kinetic_energy": "Ca 99%"}, {"frequency_cm-1": 214, "symmetry": "Au", "relative_intensity": null, "raman_active": false, "kinetic_energy": "Ca 87%"}, {"frequency_cm-1": 215, "symmetry": "B2g", "relative_intensity": null, "raman_active": true, "kinetic_energy": "P 88%"}, {"frequency_cm-1": 221, "symmetry": "B1g", "relative_intensity": null, "raman_active": true, "kinetic_energy": "P 53%, Ca 47%"}, {"frequency_cm-1": 221, "symmetry": "Ag", "relative_intensity": null, "raman_active": true, "kinetic_energy": "P 80%, Ca 20%"}, {"frequency_cm-1": 228, "symmetry": "B3g", "relative_intensity": null, "raman_active": true, "kinetic_energy": "Ca 95%"}, {"frequency_cm-1": 231, "symmetry": "B2g", "relative_intensity": null, "raman_active": true, "kinetic_energy": "Ca 87%"}, {"frequency_cm-1": 231, "symmetry": "B1u (∥ c)", "relative_intensity": 14, "raman_active": false, "kinetic_energy": "P 67%, Ca 31%"}, {"frequency_cm-1": 232, "symmetry": "Ag", "relative_intensity": null, "raman_active": true, "kinetic_energy": "Ca 85%"}, {"frequency_cm-1": 237, "symmetry": "B3u (∥ a)", "relative_intensity": 8, "raman_active": false, "kinetic_energy": "P 53%, Ca 43%"}, {"frequency_cm-1": 246, "symmetry": "B2u (∥ b)", "relative_intensity": 1, "raman_active": false, "kinetic_energy": "Ca 91%"}, {"frequency_cm-1": 254, "symmetry": "Au", "relative_intensity": null, "raman_active": false, "kinetic_energy": "Ca 92%"}, {"frequency_cm-1": 262, "symmetry": "B3u (∥ a)", "relative_intensity": 2, "raman_active": false, "kinetic_energy": "Ca 90%"}, {"frequency_cm-1": 263, "symmetry": "B2u (∥ b)", "relative_intensity": 3, "raman_active": false, "kinetic_energy": "Ca 95%"}, {"frequency_cm-1": 270, "symmetry": "B1u (∥ c)", "relative_intensity": 3, "raman_active": false, "kinetic_energy": "Ca 92%"}, {"frequency_cm-1": 273, "symmetry": "B2g", "relative_intensity": null, "raman_active": true, "kinetic_energy": "Ca 94%"}, {"frequency_cm-1": 305, "symmetry": "B1g", "relative_intensity": null, "raman_active": true, "kinetic_energy": "Ca 73%, P 27%"}, {"frequency_cm-1": 330, "symmetry": "B2g", "relative_intensity": null, "raman_active": true, "kinetic_energy": "Ca 100%"}, {"frequency_cm-1": 344, "symmetry": "B1u (∥ c)", "relative_intensity": 90, "raman_active": false, "kinetic_energy": "N 89%", "motion": "stretches Ca–N"}, {"frequency_cm-1": 345, "symmetry": "B2u (∥ b)", "relative_intensity": 28, "raman_active": false, "kinetic_energy": "N 90%", "motion": "stretches Ca–N"}, {"frequency_cm-1": 346, "symmetry": "B3u (∥ a)", "relative_intensity": 100, "raman_active": false, "kinetic_energy": "N 88%", "motion": "stretches Ca–N"}, {"frequency_cm-1": 349, "symmetry": "Au", "relative_intensity": null, "raman_active": false, "kinetic_energy": "N 91%", "motion": "stretches Ca–N"}, {"frequency_cm-1": 355, "symmetry": "B3g", "relative_intensity": null, "raman_active": true, "kinetic_energy": "Ca 100%"}, {"frequency_cm-1": 368, "symmetry": "Au", "relative_intensity": null, "raman_active": false, "kinetic_energy": "N 87%", "motion": "stretches Ca–N"}, {"frequency_cm-1": 368, "symmetry": "B2u (∥ b)", "relative_intensity": 69, "raman_active": false, "kinetic_energy": "N 89%", "motion": "stretches Ca–N"}, {"frequency_cm-1": 432, "symmetry": "B1u (∥ c)", "relative_intensity": 7, "raman_active": false, "kinetic_energy": "N 95%", "motion": "stretches Ca–N"}, {"frequency_cm-1": 435, "symmetry": "B3u (∥ a)", "relative_intensity": 3, "raman_active": false, "kinetic_energy": "N 94%", "motion": "stretches Ca–N"}, {"frequency_cm-1": 441, "symmetry": "Au", "relative_intensity": null, "raman_active": false, "kinetic_energy": "N 99%", "motion": "stretches Ca–N"}, {"frequency_cm-1": 442, "symmetry": "B2u (∥ b)", "relative_intensity": 7, "raman_active": false, "kinetic_energy": "N 99%", "motion": "stretches Ca–N"}, {"frequency_cm-1": 456, "symmetry": "B1u (∥ c)", "relative_intensity": 2, "raman_active": false, "kinetic_energy": "N 99%", "motion": "stretches Ca–N"}, {"frequency_cm-1": 503, "symmetry": "B3u (∥ a)", "relative_intensity": 0, "raman_active": false, "kinetic_energy": "N 92%", "motion": "stretches Ca–N"}]}, "structure": {"cell": {"a": 6.701, "b": 9.403, "c": 6.616}, "sites": [["Ca", "4c", 0.0183, 0.25, 0.0653], ["Ca", "8d", 0.2089, 0.0345, 0.7087], ["P", "4c", 0.4628, 0.25, 0.9929], ["N", "4a", 0, 0, 0]], "relaxed_in": "r²SCAN", "starting_structure": "a guess, made by putting other elements into another crystal's structure, and relaxing or resizing it with learned potentials"}, "ground_state": {"method": "r²SCAN", "program": "dft", "energy_above_hull_meV_per_atom": 0, "magnetic_order": "none"}, "notes_on_the_results": {"notes": ["The second strongest line, at 344 cm⁻¹, is 90% as strong as the strongest, so a small error could make them change places.", "The Born charges, as means over directions and each element's atoms, are 2.27 for Ca, −3.05 for P and −3.74 for N."]}, "run_times": {"this_property": ["r²SCAN DFPT Γ-point phonons, permittivity and Born charges with their ground state (20 atoms, 36 k-points, further k-points of its own for the field's response): 91 s on 16 vCPUs (Intel Xeon)."]}}